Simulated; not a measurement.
{"reaction": "CoCl2 + SiCl2 → Co(SiCl3)Cl", "what": "Insertion in the gas: SiCl2 inserts into the Co–Cl bond.", "about": "One reaction of two uncharged molecules in the gas. The first is a precursor for atomic layer or chemical vapour deposition, a fragment of one or the product of its earlier exchanges, and the other a co-reactant, etchant, by-product or radical that it may meet. Such reactions run where doses overlap, and are only analogues of those on a surface. The reaction was listed by rule, so the same pair may react faster in another way, and its molecules may never have been made. Each is taken as a monomer, though some, such as BH3 and many of Al's, dimerise. Formulas show which atoms are joined, and no multiple bonds.", "method": {"program": "PySCF 2.15.1, in Gaussian basis sets with density fitting. Elements beyond Kr have scalar-relativistic core potentials, and lighter ones no relativity.", "search": "The learned potential OrbMol-v2 searched each molecule's shapes, conformers and spins. It sought the path from random guesses with the bonds half made, and by drawing the free molecules together, and followed each saddle down on both sides. Isomers of one complex are taken to interconvert freely.", "structures": "The lowest few forms of each molecule and the lowest path's saddles were relaxed in ωB97X-D3(BJ), in def2-TZVP with def2-SVP on C and H. So were that path's intermediates, and the reactants' complex and the deepest one where the potential binds them by over 34 kJ/mol, in one whole spin. That functional also gave the harmonic vibrations (by finite differences), the dipoles, the Mayer bond orders and the Hirshfeld charges, whose free atoms are spherical, spin-restricted Hartree–Fock ones.", "energies": "Single points on those structures in def2-TZVPD, with no counterpoise correction. ωB97M-V is the main method, and each molecule has the spin that is lowest in it. Open shells are unrestricted, and so is a singlet saddle, pair's complex or molecule with a partly filled d shell, where ωB97X-D3(BJ) finds that lower. Those states were tested for stability only in that functional, from which the others start. The d⁰ molecules of Cr, Ru and Os were tested too, unless a doubt says otherwise, but are taken as open shells only where all four functionals prefer that by 8 kJ/mol or more, since exact exchange favours it. Other singlet molecules are restricted and untested. r²SCAN has no exact exchange, and usually puts barriers too low. Spin–orbit coupling is left out, but for the levels of free O, OH and halogen atoms, which are from separate first-order PBE0 runs in our DFT code.", "CCSD(T)": "On restricted Hartree–Fock orbitals with a frozen core, in def2-TZVPP, plus MP2's change on going to def2-QZVPP. It isn't extrapolated to a complete basis. Transition metals' outer s and p shells, and the d shells of Ga to Br and In to I, are correlated in these valence bases with no counterpoise correction, which overbinds their saddles and complexes (by up to 26 kJ/mol, or 39%, in a few tests in MP2).", "thermal_terms": "Ideal gases at 1 bar, of rigid rotors with unscaled harmonic vibrations, each in one conformer. The entropy of modes under about 100 cm⁻¹ is damped by Grimme's formula. All the methods share these terms."}, "known_errors": ["Against measurements on small molecules, ωB97M-V missed three of our five marks. Its reaction enthalpies are off by 7 kJ/mol on average (8%) in 27 cases with no transition metal, which passed, and by 20 (24%) in 14 with one, which missed. Its 16 rates of abstraction are off threefold on average, which passed. Its 12 other rates are off twentyfold, and their changes between like cases by 106%, which missed. The worst are its only two of transition metals: Ti(NMe2)4 with NH3 is ten million times too slow, for no known reason, and Fe(CO)4 with H2, which changes spin, 20,000 times too fast. Its 20 activation energies are off by 7 kJ/mol (42%), which missed. In that order CCSD(T), which lacks that Ti case, is off by 6%, 16%, elevenfold, eightfold and 21%. Four more cases have no calculated rate. Nearly all the rates are of silanes and germanes, and none is of Mo, W, Ru, Rh or Ir, nor of an exchange between centres, a silylation, an addition to an oxo or a transfer of O.", "In 47 random cases with a rate, most of them small, a separate search from other random starts gave one over ten times higher in 1 (2%), by 300,000 times, and over ten times lower in 2.", "DFT refines only the potential's lowest saddle for a stage, unless that fails. "], "molecules": {"CoCl2": {"spin": "quartet", "reacting_bonds": ["Co–Cl 2.09 Å, order 1.13"], "charges_e": ["Co +0.44"], "dipole_D": 0.0, "symmetry_number": 2}, "SiCl2": {"spin": "singlet", "dipole_D": 0.89, "symmetry_number": 2}, "Co(SiCl3)Cl": {"spin": "quartet", "other_spins_over_it_kJ_mol": {"doublet": {"ωB97M-V": 25.4, "PW6B95-D3(BJ)": 19.3, "PBE0-D3(BJ)": 33.9, "r²SCAN-D4": -15.4}}, "reacting_bonds": ["Co–Si 2.38 Å, order 0.93", "Si–Cl 2.05 Å, order 1.18"], "charges_e": ["Co +0.47", "Si +0.18"], "dipole_D": 0.44, "symmetry_number": 3}}, "the_parted_bond_in_the_product": "Co–Cl 3.68 Å, order 0.03", "reaction_enthalpy_at_298_K_kJ_mol": {"ωB97M-V": -86.9, "PW6B95-D3(BJ)": -95.7, "PBE0-D3(BJ)": -113.7, "r²SCAN-D4": -106.8, "CCSD(T)": -94.8, "range": "26.8 kJ/mol, 27% of their mean size", "signs": "agree"}, "of_which_zero_point_kJ_mol": 5.5, "reaction_entropy_at_298_K_J_mol_K": -152.2, "ωB97M-V_reaction_free_energy_at_1_bar_kJ_mol": {"100 °C": -29.5, "200 °C": -13.4, "300 °C": 2.6, "400 °C": 18.5}, "paths": [{"whole_spin": "quartet", "tries": 192, "path": "The lowest found, which DFT didn't confirm whole, so it has no rate. A lower one may exist.", "stages": [{"no_saddle_in_DFT": "The potential has one between the reactants' complex and the product. DFT converged one from it, but its descents didn't reach those minima.", "electronic_energy_of_the_potentials_saddle_over_the_free_reactants_kJ_mol": {"ωB97M-V": -80.5, "PW6B95-D3(BJ)": -92.0, "PBE0-D3(BJ)": -107.7, "r²SCAN-D4": -110.3, "range": "29.8 kJ/mol, 31% of their mean size", "signs": "agree"}}], "lowest_complexes_found": [{"what": "the reactants' complex", "enthalpy_over_the_free_reactants_at_298_K_kJ_mol": {"ωB97M-V": -118.0, "PW6B95-D3(BJ)": -132.1, "PBE0-D3(BJ)": -127.9, "r²SCAN-D4": -125.0, "range": "14.1 kJ/mol, 11% of their mean size", "signs": "agree"}, "entropy_at_298_K_J_mol_K": -163.5, "parting": ["Co–Cl 2.39 Å, order 0.45"], "forming": ["Co–Si 2.85 Å, order 0.10", "Si–Cl 2.24 Å, order 0.81"], "other_bonds_between_the_two": ["Co–Cl 2.39 Å, order 0.45", "Co–Cl 2.39 Å, order 0.45"], "charge_on_the_first_reactants_atoms_e": -0.06, "spin_on_them": 2.86}]}], "doubts": ["Some of these results are doubtful; see the notes after them."], "notes_on_the_results": {"doubts": ["Co(SiCl3)Cl is lower as a doublet in r²SCAN-D4 (15 kJ/mol), but every method's values are for the quartet."]}, "run_times": ["search over shapes, conformers and spins, with the learned potential OrbMol-v2, 3 runs (3 to 6 atoms): 10 to 29 s each on 4 vCPUs (AMD EPYC, Intel Xeon).", "ωB97X-D3(BJ) relaxations and vibrations, and single points in four functionals, in PySCF, 2 runs (3 to 6 atoms): 1,022 to 4,623 s each on 16 vCPUs (AMD EPYC).", "ωB97X-D3(BJ) relaxations and vibrations, and single points in four functionals, in PySCF (3 atoms): 74 s on 4 vCPUs (AMD EPYC).", "search for a reaction's path, with the learned potential OrbMol-v2, 2 runs (6 atoms): 107 to 136 s each on 16 vCPUs (AMD EPYC, Intel Xeon).", "ωB97X-D3(BJ) saddle search and vibrations, and single points in four functionals, in PySCF (6 atoms): 9,366 s on 8 vCPUs (Intel Xeon).", "ωB97X-D3(BJ) relaxation of a complex, its vibrations, and single points in four functionals, in PySCF (6 atoms): 610 s on 8 vCPUs (Intel Xeon).", "CCSD(T) in a triple-zeta basis, and MP2 in that and a quadruple-zeta one, in PySCF (3 atoms): 379 s on 8 vCPUs (AMD EPYC).", "CCSD(T) in a triple-zeta basis, and MP2 in that and a quadruple-zeta one, in PySCF (3 atoms): 32 s on 4 vCPUs (AMD EPYC).", "CCSD(T) in a triple-zeta basis, and MP2 in that and a quadruple-zeta one, in PySCF (6 atoms): 3,412 s on 16 vCPUs (AMD EPYC)."]}